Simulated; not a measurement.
{"subject": "Diffusion of Cu along the Σ5 (210)[001] symmetric tilt boundary of Ir (fcc)", "series": ["Solutes and the host's own atoms diffusing along the Σ5 (210)[001] symmetric tilt boundary of Ir (fcc), in which the moving element changes", "Diffusion of Cu along grain boundaries of Ir (fcc), in which the boundary changes", "Diffusion of Cu along the Σ5 (210)[001] symmetric tilt boundary of metals, in which the host changes"], "method": "Plane-wave PAW r²SCAN, at a cutoff of 570 eV, with no spin–orbit coupling, zero-point energy, tunnelling or entropy. The periodic cell has 150 sites and one defect, 8.6 Å from its images. Its size is fixed, as are the atoms at its second boundary, 13.3 Å away. The perfect crystal's cell has 108 sites, and meshes that are about as dense. A learned potential proposed the defect's forms and the hops between them, some of several atoms at once, within about 4.5 Å of the boundary. An optimiser of ours then relaxed on r²SCAN's forces the forms that might be lowest, and the forms and saddles of the lowest routes, aiming at 0.03 eV/Å, on 5 k-points and with a Gaussian smearing of 0.25 eV. Those runs had no spin. It passed by those of the host's hops that the potential, corrected by the case's DFT results, put about 0.3 eV or more under their route's top. Hops in which atoms pass from site to site in a ring round the cell were left out. Each relaxed hop was traced from end to end, in steps that move no atom by more than about 1 Å, so a short one may have no points but its ends and its top. No frequencies were calculated. Each energy is a single point on 25 k-points, with a search for lower electronic states, extrapolated from a smearing of 0.15 eV. There the program solves a few k-points and interpolates to the rest, and the search's trials take a coarser mesh. The other methods are such single points on r²SCAN's deciding structures, on 25 k-points, scaled to their own volume of Ir: PBEsol (360 eV, lengths × 0.9959) and RPBE (360 eV, lengths × 1.011). Lengths, charges and moments are r²SCAN's. A route is a chain of hops that carries Cu on without end, at least partly along the named direction, and its migration barrier is its highest point over that defect's lowest form. A guest and its vacancy or extra atom travel together, within about half the cell's width, so routes on which they part are left out. Each activation energy counts from the lowest state in its own cell, so where the boundary binds the mover it can have a higher one than the crystal and still carry more. An activation energy adds the cost of forming that defect from the lowest state of Cu in the same cell, with the host's atoms taken from or given to the perfect crystal.", "known_errors": "In random cases without a gap, a second search, twice as hard and on another potential, changed the easiest direction's value by 0.03 eV on average (2% of the mean value), and by over 0.1 eV in 4 of 32, and the other direction's by 0.02 eV on average (1% of the mean value), and by over 0.1 eV in 3 of 32. In tests, mostly of metals' grain boundaries, a new search in a cell of about twice the area changed the easiest direction's value by 0.15 eV on average (8% of the mean value), and by over 0.1 eV in 7 of 12, and the other direction's by 0.13 eV on average (6% of the mean value), and by over 0.1 eV in 3 of 11. One ordered boundary or interface at 0 K isn't a real one, which is more disordered and has many routes.", "lab_check": "This sort missed its lab check, of activation energies in metals. Differences between guests in one metal were off by 0.41 eV, or 148% of their measured size. Differences between metals' self-diffusion were off by 0.50 eV, or 54% of their measured size. Most guests' measurements are of the triple product, which includes segregation, and were compared with the route's top over the guest in the perfect crystal. The median of three of our higher-energy boundaries stood for a polycrystal. Each was taken in its easiest direction, though a real polycrystal needs the harder ones too.", "clean_boundary": {"method": "r²SCAN", "crystal": "fcc", "sigma": 5, "disorientation_deg": 36.87, "energy_J_m2": 1.634, "excess_volume_A": 0.4, "work_of_separation_J_m2": 5.07, "roomiest_hole_radius_A": 2.25, "roomiest_hole_radius_in_the_bulk_A": 1.92, "repeat_in_coincidence_cells": 1, "found_by": "A search of 5,099 trials on interatomic potentials, ranked by the learned PET-MAD, varied the grains' slide, the boundary's number of atoms and its repeat, at the crystal's composition. r²SCAN relaxed the lowest candidates, and this is the lowest of those that ended soundly, or the simplest that ties with it."}, "in_the_perfect_crystal": [{"defect": "Cu on a site", "searched": {"PET-MAD": {"starts": 5, "forms": 1}, "r²SCAN": {"forms": 1}}, "forms": [{"form": "A", "Cu": {"neighbours_A": {"Ir": [2.71, 2.71, 2.71, 2.71, 2.71, 2.71, 2.72, 2.72, 2.72, 2.72, 2.72, 2.72]}, "next_atom_beyond_those_A": 3.83, "Voronoi_volume_A3": 14.2, "from_the_nearest_Ir_site_A": 0.0, "Bader_charge_e": 0.39}, "over_the_lowest_form_eV": {"r²SCAN": 0.0}}], "lowest_form_over_the_lowest_state_of_Cu_here_eV": {"r²SCAN": 0.0, "PBEsol": 0.0, "RPBE": 0.0}}, {"defect": "Cu in place of Ir, with one Ir vacancy", "searched": {"PET-MAD": {"starts": 20, "forms": 4, "paths": 6}, "r²SCAN": {"forms": 3, "paths": 2}}, "forms": [{"form": "A", "Cu": {"neighbours_A": {"Ir": [2.71, 2.71, 2.71, 2.71, 2.71, 2.72, 2.72, 2.72, 2.72, 2.72, 2.73, 2.73]}, "next_atom_beyond_those_A": 3.83, "Voronoi_volume_A3": 14.2, "from_the_nearest_Ir_site_A": 0.01, "Bader_charge_e": 0.39}, "emptiest_Ir_site_before_it_was_emptied": {"neighbours_A": {"Ir": [2.72, 2.72, 2.72, 2.72, 2.72, 2.72, 2.72, 2.72, 2.72, 2.72, 2.72, 2.72]}, "next_atom_beyond_those_A": 3.84, "Voronoi_volume_A3": 14.2}, "nearest_atom_to_that_site_now_A": 2.67, "Cu_to_that_A": 4.7, "over_the_lowest_form_eV": {"r²SCAN": 0.0}}, {"form": "B", "Cu": {"neighbours_A": {"Ir": [2.67, 2.67, 2.67, 2.67, 2.69, 2.69, 2.75, 2.75, 2.75, 2.75, 2.8]}, "next_atom_beyond_those_A": 3.74, "Voronoi_volume_A3": 15.4, "from_the_nearest_Ir_site_A": 0.09, "Bader_charge_e": 0.38}, "emptiest_Ir_site_before_it_was_emptied": {"neighbours_A": {"Ir": [2.72, 2.72, 2.72, 2.72, 2.72, 2.72, 2.72, 2.72, 2.72, 2.72, 2.72, 2.72]}, "next_atom_beyond_those_A": 3.84, "Voronoi_volume_A3": 14.2}, "nearest_atom_to_that_site_now_A": 2.63, "Cu_to_that_A": 2.63, "over_the_lowest_form_eV": {"r²SCAN": 0.06}}], "lowest_form_over_the_lowest_state_of_Cu_here_eV": {"r²SCAN": 1.66, "PBEsol": 1.9, "RPBE": 1.57}, "main_hops": [{"hop": 1, "between_forms": ["B", "B"], "atoms_that_move_A": [["Cu", 2.54]], "Cu_at_the_top": {"neighbours_A": {"Ir": [2.43, 2.43, 2.43, 2.43]}, "next_atom_beyond_those_A": 2.98, "Voronoi_volume_A3": 17.5, "Bader_charge_e": 0.39}, "top_over_its_two_ends_eV": {"r²SCAN": [0.8, 0.8]}, "top_over_the_lowest_form_eV": {"r²SCAN": 0.86}}, {"hop": 2, "between_forms": ["B", "B"], "atoms_that_move_A": [["Ir", 2.68]], "Ir_at_the_top": {"neighbours_A": {"Cu": [2.42], "Ir": [2.45, 2.5, 2.55, 2.78, 2.78, 3.09, 3.09]}, "next_atom_beyond_those_A": 3.49, "Voronoi_volume_A3": 17.7, "Bader_charge_e": 0.03}, "top_over_its_two_ends_eV": {"r²SCAN": [2.3, 2.3]}, "top_over_the_lowest_form_eV": {"r²SCAN": 2.36}}], "lowest_route_in_any_direction": {"hops_in_a_repeat": 4, "repeat_A": 2.72, "highest_hop": 2, "migration_barrier_eV": {"r²SCAN": 2.36, "PBEsol": 2.46, "RPBE": 2.24}}}, {"defect": "Cu as an interstitial, or on a site beside an interstitial Ir atom", "not_calculated": "The learned potential put this defect's forms, and any routes that it found, over 1 eV above another's."}], "at_the_boundary": [{"defect": "Cu on a site", "searched": {"PET-MAD": {"starts": 26, "forms": 10}, "r²SCAN": {"forms": 3}}, "forms": [{"form": "A", "Cu": {"height_A": 3.74, "neighbours_A": {"Ir": [2.61, 2.67, 2.67, 2.67, 2.68, 2.68, 2.71, 2.73, 2.76, 2.76, 2.79, 2.79]}, "next_atom_beyond_those_A": 3.75, "Voronoi_volume_A3": 14.1, "from_the_nearest_Ir_site_A": 0.04, "Bader_charge_e": 0.38}, "over_the_lowest_form_eV": {"r²SCAN": 0.0}}], "lowest_form_over_the_lowest_state_of_Cu_here_eV": {"r²SCAN": 0.0, "PBEsol": 0.0, "RPBE": 0.0}}, {"defect": "Cu in place of Ir, with one Ir vacancy", "searched": {"PET-MAD": {"starts": 224, "forms": 255, "paths": 1852}, "r²SCAN": {"forms": 43, "paths": 20, "further_tops_looked_at": 46}}, "forms": [{"form": "A", "Cu": {"height_A": 1.29, "neighbours_A": {"Ir": [2.4, 2.54, 2.6, 2.6, 2.67, 2.69, 2.72, 2.72, 2.93, 2.96]}, "next_atom_beyond_those_A": 3.65, "Voronoi_volume_A3": 14.9, "from_the_nearest_Ir_site_A": 0.11, "Bader_charge_e": 0.32}, "emptiest_Ir_site_before_it_was_emptied": {"height_A": 3.71, "neighbours_A": {"Ir": [2.64, 2.69, 2.69, 2.7, 2.7, 2.71, 2.72, 2.72, 2.74, 2.74, 2.77, 2.77]}, "next_atom_beyond_those_A": 3.79, "Voronoi_volume_A3": 14.2}, "nearest_atom_to_that_site_now_A": 2.49, "Cu_to_that_A": 4.65, "over_the_lowest_form_eV": {"r²SCAN": 0.0}}, {"form": "B", "Cu": {"height_A": 1.28, "neighbours_A": {"Ir": [2.38, 2.53, 2.58, 2.59, 2.66, 2.68, 2.7, 2.74, 2.94, 2.95]}, "next_atom_beyond_those_A": 3.62, "Voronoi_volume_A3": 14.7, "from_the_nearest_Ir_site_A": 0.1, "Bader_charge_e": 0.32}, "emptiest_Ir_site_before_it_was_emptied": {"height_A": 1.23, "neighbours_A": {"Ir": [2.41, 2.62, 2.62, 2.63, 2.64, 2.69, 2.69, 2.81, 2.87, 2.87]}, "next_atom_beyond_those_A": 3.68, "Voronoi_volume_A3": 15.0}, "nearest_atom_to_that_site_now_A": 2.2, "Cu_to_that_A": 4.64, "over_the_lowest_form_eV": {"r²SCAN": 0.02}}, {"form": "C", "Cu": {"height_A": 1.28, "neighbours_A": {"Ir": [2.38, 2.54, 2.59, 2.59, 2.67, 2.67, 2.69, 2.75, 2.94, 2.97]}, "next_atom_beyond_those_A": 3.62, "Voronoi_volume_A3": 14.8, "from_the_nearest_Ir_site_A": 0.09, "Bader_charge_e": 0.33}, "emptiest_Ir_site_before_it_was_emptied": {"height_A": 1.17, "neighbours_A": {"Ir": [2.41, 2.62, 2.62, 2.62, 2.64, 2.69, 2.69, 2.83, 2.85, 2.85]}, "next_atom_beyond_those_A": 3.68, "Voronoi_volume_A3": 14.9}, "nearest_atom_to_that_site_now_A": 2.2, "Cu_to_that_A": 5.22, "over_the_lowest_form_eV": {"r²SCAN": 0.08}}, {"form": "D", "Cu": {"height_A": 3.74, "neighbours_A": {"Ir": [2.6, 2.66, 2.67, 2.68, 2.68, 2.68, 2.73, 2.74, 2.76, 2.77, 2.78, 2.78]}, "next_atom_beyond_those_A": 3.75, "Voronoi_volume_A3": 14.1, "from_the_nearest_Ir_site_A": 0.05, "Bader_charge_e": 0.37}, "emptiest_Ir_site_before_it_was_emptied": {"height_A": 3.71, "neighbours_A": {"Ir": [2.64, 2.69, 2.69, 2.7, 2.7, 2.71, 2.72, 2.72, 2.74, 2.74, 2.77, 2.77]}, "next_atom_beyond_those_A": 3.79, "Voronoi_volume_A3": 14.2}, "nearest_atom_to_that_site_now_A": 2.48, "Cu_to_that_A": 4.67, "over_the_lowest_form_eV": {"r²SCAN": 0.08}}, {"form": "E", "Cu": {"height_A": 1.79, "neighbours_A": {"Ir": [2.64, 2.68, 2.68, 2.71, 2.73, 2.8, 2.81, 2.86, 2.86, 2.86]}, "next_atom_beyond_those_A": 3.54, "Voronoi_volume_A3": 17.2, "from_the_nearest_Ir_site_A": 0.16, "Bader_charge_e": 0.4}, "emptiest_Ir_site_before_it_was_emptied": {"height_A": 1.23, "neighbours_A": {"Ir": [2.41, 2.62, 2.62, 2.63, 2.64, 2.69, 2.69, 2.81, 2.87, 2.87]}, "next_atom_beyond_those_A": 3.68, "Voronoi_volume_A3": 15.0}, "nearest_atom_to_that_site_now_A": 2.2, "Cu_to_that_A": 2.55, "over_the_lowest_form_eV": {"r²SCAN": 0.2}}, {"form": "F", "Cu": {"height_A": 0.08, "neighbours_A": {"Ir": [2.76, 2.78, 2.8, 2.8, 2.82, 2.83, 2.84, 2.85, 2.89, 2.9, 2.9]}, "next_atom_beyond_those_A": 3.78, "Voronoi_volume_A3": 17.5, "from_the_nearest_Ir_site_A": 0.08, "Bader_charge_e": 0.36}, "emptiest_Ir_site_before_it_was_emptied": {"height_A": 1.23, "neighbours_A": {"Ir": [2.41, 2.62, 2.62, 2.63, 2.64, 2.69, 2.69, 2.81, 2.87, 2.87]}, "next_atom_beyond_those_A": 3.68, "Voronoi_volume_A3": 15.0}, "nearest_atom_to_that_site_now_A": 2.23, "Cu_to_that_A": 2.81, "over_the_lowest_form_eV": {"r²SCAN": 0.42}}, {"form": "G", "Cu": {"height_A": 1.27, "neighbours_A": {"Ir": [2.39, 2.55, 2.6, 2.6, 2.65, 2.67, 2.71, 2.73, 2.96, 2.96]}, "next_atom_beyond_those_A": 3.65, "Voronoi_volume_A3": 14.9, "from_the_nearest_Ir_site_A": 0.12, "Bader_charge_e": 0.33}, "emptiest_Ir_site_before_it_was_emptied": {"height_A": 1.84, "neighbours_A": {"Ir": [2.62, 2.69, 2.69, 2.74, 2.74, 2.74, 2.75, 2.77, 2.77, 2.8, 2.8]}, "next_atom_beyond_those_A": 3.74, "Voronoi_volume_A3": 15.5}, "nearest_atom_to_that_site_now_A": 2.47, "Cu_to_that_A": 3.99, "over_the_lowest_form_eV": {"r²SCAN": 0.65}}, {"form": "H", "Cu": {"height_A": 1.25, "neighbours_A": {"Ir": [2.38, 2.54, 2.61, 2.61, 2.67, 2.67, 2.77, 2.95, 2.95]}, "next_atom_beyond_those_A": 3.68, "Voronoi_volume_A3": 16.8, "from_the_nearest_Ir_site_A": 0.12, "Bader_charge_e": 0.3}, "emptiest_Ir_site_before_it_was_emptied": {"height_A": 0.02, "neighbours_A": {"Ir": [2.8, 2.8, 2.8, 2.8, 2.81, 2.83, 2.85, 2.85, 2.87, 2.87, 2.92, 2.94]}, "next_atom_beyond_those_A": 3.84, "Voronoi_volume_A3": 16.9}, "nearest_atom_to_that_site_now_A": 2.71, "Cu_to_that_A": 2.71, "over_the_lowest_form_eV": {"r²SCAN": 0.71}}, {"form": "I", "Cu": {"height_A": 1.27, "neighbours_A": {"Ir": [2.4, 2.56, 2.59, 2.59, 2.67, 2.69, 2.69, 2.75, 2.9]}, "next_atom_beyond_those_A": 3.64, "Voronoi_volume_A3": 16.1, "from_the_nearest_Ir_site_A": 0.05, "Bader_charge_e": 0.32}, "emptiest_Ir_site_before_it_was_emptied": {"height_A": 0.02, "neighbours_A": {"Ir": [2.8, 2.8, 2.8, 2.8, 2.81, 2.83, 2.85, 2.85, 2.87, 2.87, 2.92, 2.94]}, "next_atom_beyond_those_A": 3.84, "Voronoi_volume_A3": 16.9}, "nearest_atom_to_that_site_now_A": 2.79, "Cu_to_that_A": 2.91, "over_the_lowest_form_eV": {"r²SCAN": 0.73}}], "lowest_form_over_the_lowest_state_of_Cu_here_eV": {"r²SCAN": 1.21, "PBEsol": 1.25, "RPBE": 1.12}, "main_hops": [{"hop": 1, "between_forms": ["one that isn't listed", "one that isn't listed"], "atoms_that_move_A": [["Cu", 2.14]], "Cu_at_the_top": {"height_A": 0.71, "neighbours_A": {"Ir": [2.29, 2.31, 2.42, 2.46, 2.68]}, "next_atom_beyond_those_A": 2.88, "Voronoi_volume_A3": 15.9, "Bader_charge_e": 0.29}, "top_over_the_lowest_form_eV": {"r²SCAN": 1.4}}, {"hop": 2, "between_forms": ["one that isn't listed", "C"], "atoms_that_move_A": [["Ir", 2.74]], "Ir_at_the_top": {"height_A": 1.1, "neighbours_A": {"Ir": [2.44, 2.55, 2.58, 2.59, 2.82, 2.86]}, "next_atom_beyond_those_A": 3.2, "Voronoi_volume_A3": 18.6, "Bader_charge_e": 0.05}, "top_over_the_lowest_form_eV": {"r²SCAN": 1.42}}, {"hop": 3, "between_forms": ["E", "B"], "atoms_that_move_A": [["Ir", 2.52], ["Cu", 2.5]], "Cu_at_the_top": {"height_A": 1.24, "neighbours_A": {"Ir": [2.47, 2.5, 2.53, 2.57, 2.64, 2.86, 2.9]}, "next_atom_beyond_those_A": 3.24, "Voronoi_volume_A3": 16.6, "Bader_charge_e": 0.35}, "top_over_its_two_ends_eV": {"r²SCAN": [1.31, 1.49]}, "top_over_the_lowest_form_eV": {"r²SCAN": 1.51}}, {"hop": 4, "between_forms": ["I", "F"], "atoms_that_move_A": [["Cu", 2.84]], "Cu_at_the_top": {"height_A": 0.83, "neighbours_A": {"Ir": [2.32, 2.36, 2.58, 2.63]}, "next_atom_beyond_those_A": 2.96, "Voronoi_volume_A3": 19.3, "Bader_charge_e": 0.37}, "top_over_its_two_ends_eV": {"r²SCAN": [0.81, 1.11]}, "top_over_the_lowest_form_eV": {"r²SCAN": 1.53}}, {"hop": 5, "between_forms": ["I", "B"], "atoms_that_move_A": [["Ir", 2.77]], "Ir_at_the_top": {"height_A": 0.85, "neighbours_A": {"Ir": [2.35, 2.44, 2.44]}, "next_atom_beyond_those_A": 2.75, "Voronoi_volume_A3": 19.9, "Bader_charge_e": 0.05}, "top_over_its_two_ends_eV": {"r²SCAN": [1.01, 1.72]}, "top_over_the_lowest_form_eV": {"r²SCAN": 1.74}}, {"hop": 6, "between_forms": ["one that isn't listed", "one that isn't listed"], "atoms_that_move_A": [["Ir", 2.21], ["Ir", 1.9]], "Ir_at_the_top": {"height_A": 1.43, "neighbours_A": {"Ir": [2.48, 2.5, 2.52, 2.58, 2.62, 2.72, 2.98]}, "next_atom_beyond_those_A": 3.18, "Voronoi_volume_A3": 16.7, "Bader_charge_e": 0.03}, "top_over_the_lowest_form_eV": {"r²SCAN": 1.81}}, {"hop": 7, "between_forms": ["H", "G"], "atoms_that_move_A": [["Ir", 2.82]], "Ir_at_the_top": {"height_A": 0.53, "neighbours_A": {"Ir": [2.47, 2.56, 2.57, 2.68, 2.93, 3.1, 3.1], "Cu": [2.8]}, "next_atom_beyond_those_A": 3.51, "Voronoi_volume_A3": 19.7, "Bader_charge_e": 0.04}, "top_over_its_two_ends_eV": {"r²SCAN": [1.12, 1.19]}, "top_over_the_lowest_form_eV": {"r²SCAN": 1.83}}], "lowest_route_along_[001]": {"hops_in_a_repeat": 12, "repeat_A": {"[001]": 3.85, "[1-20]": 0.0}, "highest_hop": 3, "migration_barrier_eV": {"r²SCAN": 1.51, "PBEsol": 1.58, "RPBE": 1.33}}, "lowest_route_along_[1-20]": {"hops_in_a_repeat": 11, "repeat_A": {"[001]": 1.92, "[1-20]": 4.3}, "highest_hop": 7, "migration_barrier_eV": {"r²SCAN": 1.83, "PBEsol": 2.04, "RPBE": 1.64}}}, {"defect": "Cu as an interstitial, or on a site beside an interstitial Ir atom", "searched": {"PET-MAD": {"starts": 151, "forms": 30, "paths": 979}, "r²SCAN": {"forms": 6, "paths": 7, "further_tops_looked_at": 11}}, "forms": [{"form": "A", "Cu": {"height_A": 0.04, "neighbours_A": {"Ir": [2.35, 2.35, 2.47, 2.47, 2.47, 2.47, 2.57, 2.72, 2.72]}, "next_atom_beyond_those_A": 3.18, "Voronoi_volume_A3": 12.4, "from_the_nearest_Ir_site_A": 2.14, "Bader_charge_e": 0.23}, "over_the_lowest_form_eV": {"r²SCAN": 0.0}}, {"form": "B", "Cu": {"height_A": 1.31, "neighbours_A": {"Ir": [2.43, 2.46, 2.47, 2.58, 2.61, 2.62, 2.75, 2.84, 2.88, 3.07, 3.18]}, "next_atom_beyond_those_A": 3.57, "Voronoi_volume_A3": 14.4, "from_the_nearest_Ir_site_A": 0.25, "Bader_charge_e": 0.34}, "Ir_atom_farthest_off_a_site": {"height_A": 0.18, "neighbours_A": {"Ir": [2.36, 2.46, 2.51, 2.55, 2.57, 2.58, 2.73, 2.81, 2.96], "Cu": [2.46]}, "next_atom_beyond_those_A": 3.36, "Voronoi_volume_A3": 13.0, "from_the_nearest_Ir_site_A": 2.05}, "Cu_to_that_A": 2.46, "host_atoms_well_off_their_sites": 1, "over_the_lowest_form_eV": {"r²SCAN": 0.96}}, {"form": "C", "Cu": {"height_A": 1.25, "neighbours_A": {"Ir": [2.44, 2.46, 2.47, 2.59, 2.6, 2.62, 2.73, 2.82, 2.93, 3.06, 3.15]}, "next_atom_beyond_those_A": 3.57, "Voronoi_volume_A3": 14.4, "from_the_nearest_Ir_site_A": 0.24, "Bader_charge_e": 0.33}, "Ir_atom_farthest_off_a_site": {"height_A": 0.11, "neighbours_A": {"Ir": [2.36, 2.45, 2.5, 2.55, 2.56, 2.58, 2.74, 2.8, 2.99], "Cu": [2.46]}, "next_atom_beyond_those_A": 3.32, "Voronoi_volume_A3": 13.0, "from_the_nearest_Ir_site_A": 2.05}, "Cu_to_that_A": 2.46, "host_atoms_well_off_their_sites": 1, "over_the_lowest_form_eV": {"r²SCAN": 1.0}}, {"form": "D", "Cu": {"height_A": 0.02, "neighbours_A": {"Ir": [2.37, 2.37, 2.38, 2.38, 2.42, 2.42]}, "next_atom_beyond_those_A": 3.41, "Voronoi_volume_A3": 14.6, "from_the_nearest_Ir_site_A": 1.93, "Bader_charge_e": 0.27}, "host_atoms_well_off_their_sites": 2, "over_the_lowest_form_eV": {"r²SCAN": 1.61}}, {"form": "E", "Cu": {"height_A": 0.03, "neighbours_A": {"Ir": [2.3, 2.3, 2.52, 2.53, 2.53, 2.54, 2.54, 2.63, 2.63]}, "next_atom_beyond_those_A": 3.31, "Voronoi_volume_A3": 12.7, "from_the_nearest_Ir_site_A": 2.04, "Bader_charge_e": 0.24}, "host_atoms_well_off_their_sites": 2, "over_the_lowest_form_eV": {"r²SCAN": 1.69}}], "lowest_form_over_the_lowest_state_of_Cu_here_eV": {"r²SCAN": 0.55, "PBEsol": 0.43, "RPBE": 0.55}, "main_hops": [{"hop": 1, "between_forms": ["B", "B"], "atoms_that_move_A": [["Ir", 2.31], ["Ir", 2.31]], "Ir_at_the_top": {"height_A": 0.43, "neighbours_A": {"Cu": [2.37], "Ir": [2.44, 2.44, 2.5, 2.67, 2.77, 2.8, 2.88]}, "next_atom_beyond_those_A": 3.25, "Voronoi_volume_A3": 15.1, "Bader_charge_e": -0.03}, "top_over_its_two_ends_eV": {"r²SCAN": [0.69, 0.69]}, "top_over_the_lowest_form_eV": {"r²SCAN": 1.65}}, {"hop": 2, "between_forms": ["A", "B"], "atoms_that_move_A": [["Cu", 2.23], ["Ir", 2.17]], "Cu_at_the_top": {"height_A": 0.61, "neighbours_A": {"Ir": [2.35, 2.37, 2.5, 2.55, 2.59, 2.72, 2.72, 2.83]}, "next_atom_beyond_those_A": 3.24, "Voronoi_volume_A3": 14.6, "Bader_charge_e": 0.3}, "top_over_its_two_ends_eV": {"r²SCAN": [1.67, 0.71]}, "top_over_the_lowest_form_eV": {"r²SCAN": 1.67}}, {"hop": 3, "between_forms": ["D", "C"], "atoms_that_move_A": [["Cu", 2.02], ["Ir", 1.7]], "Cu_at_the_top": {"height_A": 0.94, "neighbours_A": {"Ir": [2.25, 2.33, 2.33, 2.54, 2.54, 2.62, 2.62]}, "next_atom_beyond_those_A": 3.23, "Voronoi_volume_A3": 13.9, "Bader_charge_e": 0.26}, "top_over_its_two_ends_eV": {"r²SCAN": [0.64, 1.25]}, "top_over_the_lowest_form_eV": {"r²SCAN": 2.26}}, {"hop": 4, "between_forms": ["A", "E"], "atoms_that_move_A": [["Ir", 1.73], ["Ir", 1.72]], "Ir_at_the_top": {"height_A": 0.94, "neighbours_A": {"Ir": [2.4, 2.53, 2.55, 2.57, 2.66, 2.68, 2.86, 3.08]}, "next_atom_beyond_those_A": 3.2, "Voronoi_volume_A3": 16.7, "Bader_charge_e": 0.06}, "top_over_its_two_ends_eV": {"r²SCAN": [2.29, 0.6]}, "top_over_the_lowest_form_eV": {"r²SCAN": 2.29}}], "lowest_route_along_[001]": {"hops_in_a_repeat": 3, "repeat_A": {"[001]": 3.84, "[1-20]": 0.0}, "highest_hop": 2, "migration_barrier_eV": {"r²SCAN": 1.67, "PBEsol": 1.77, "RPBE": 1.51}}, "lowest_route_along_[1-20]": {"hops_in_a_repeat": 4, "repeat_A": {"[001]": 1.92, "[1-20]": 4.3}, "highest_hop": 4, "migration_barrier_eV": {"r²SCAN": 2.29, "PBEsol": 2.49, "RPBE": 2.09}}}], "result": {"in the perfect crystal": {"carried_in_r²SCAN_by": "Cu in place of Ir, with one Ir vacancy", "activation_energy_eV": {"r²SCAN": 4.02, "PBEsol": 4.36, "RPBE": 3.81}}, "along [001]": {"carried_in_r²SCAN_by": "Cu as an interstitial, or on a site beside an interstitial Ir atom", "activation_energy_eV": {"r²SCAN": 2.23, "PBEsol": 2.21, "RPBE": 2.06}}, "along [1-20]": {"carried_in_r²SCAN_by": "Cu as an interstitial, or on a site beside an interstitial Ir atom", "activation_energy_eV": {"r²SCAN": 2.85, "PBEsol": 2.92, "RPBE": 2.64}}, "segregation_energy_eV_negative_if_bound": {"r²SCAN": -0.21, "PBEsol": -0.2, "RPBE": -0.18}, "easiest_top_over_the_lowest_state_in_the_perfect_crystal_eV": {"r²SCAN": 2.01, "PBEsol": 2.01, "RPBE": 1.88}, "easiest_direction_less_the_perfect_crystal_eV": {"r²SCAN": -1.79, "PBEsol": -2.16, "RPBE": -1.75}, "agreement": "The methods agree on the sign. In r²SCAN, PBEsol and RPBE the activation energy is lower along the boundary. They span 0.41 eV, or 19% of the largest.", "with_the_segregation_energy_counted": {"about": "That difference plus the segregation energy is the change in the activation energy of the flux of Cu, while it's dilute and in equilibrium with the perfect crystal. A strongly bound one soon fills its sites, and then gains less.", "easiest_direction_less_the_perfect_crystal_eV": {"r²SCAN": -2.01, "PBEsol": -2.36, "RPBE": -1.93}, "agreement": "The methods agree on the sign. In r²SCAN, PBEsol and RPBE that flux has a lower activation energy along the boundary. They span 0.43 eV, or 18% of the largest."}, "log10_rates": {"about": "The common logarithm of (kT/h) exp(−E/kT), per second, with that activation energy as E. The prefactor is assumed, and entropies and correlation are left out, so it may be off by a few powers of ten.", "at_100_C": {"easiest direction": {"r²SCAN": -17.2, "PBEsol": -17.0, "RPBE": -14.9, "spread": 2.3}, "perfect crystal": {"r²SCAN": -41.4, "PBEsol": -46.0, "RPBE": -38.6, "spread": 7.4}}, "at_400_C": {"easiest direction": {"r²SCAN": -3.5, "PBEsol": -3.4, "RPBE": -2.3, "spread": 1.2}, "perfect crystal": {"r²SCAN": -17.0, "PBEsol": -19.5, "RPBE": -15.4, "spread": 4.1}}}}, "structures": {"of": "Cu as an interstitial, or on a site beside an interstitial Ir atom, at the boundary, relaxed in r²SCAN", "cell_A": [[9.6125, 4.2988, 0.0], [0.0, 8.5976, 0.0], [0.0, 0.0, 26.6006]], "boundary_at_z_A": 13.3, "symbols": "Ir Ir Ir Ir Ir Ir Ir Ir Ir Ir Ir Ir Ir Ir Ir Ir Ir Ir Ir Ir Ir Ir Ir Ir Ir Ir Ir Ir Ir Ir Ir Ir Ir Ir Ir Ir Ir Ir Ir Ir Ir Ir Ir Ir Ir Ir Ir Ir Ir Ir Ir Ir Ir Ir Ir Ir Ir Ir Ir Ir Ir Ir Ir Ir Ir Ir Ir Ir Ir Ir Ir Ir Ir Ir Ir Ir Ir Ir Ir Ir Ir Ir Ir Ir Ir Ir Ir Ir Ir Ir Ir Ir Ir Ir Ir Ir Ir Ir Ir Ir Ir Ir Ir Ir Ir Ir Ir Ir Ir Ir Ir Ir Ir Ir Ir Ir Ir Ir Ir Ir Ir Ir Ir Ir Ir Ir Ir Ir Ir Ir Ir Ir Ir Ir Ir Ir Ir Ir Ir Ir Ir Ir Ir Ir Ir Ir Ir Ir Ir Ir Cu", "lowest_form_A": [[3.84, 0.48, 1.17], [3.84, 3.02, 1.84], [3.84, 3.0, 24.7], [3.84, 0.45, 25.37], [1.92, 2.21, 26.58], [5.77, 4.78, 1.17], [5.77, 7.32, 1.84], [5.77, 7.3, 24.7], [5.77, 4.75, 25.37], [3.84, 6.51, 26.58], [7.69, 9.08, 1.17], [7.69, 11.62, 1.84], [7.69, 11.59, 24.7], [7.69, 9.05, 25.37], [5.77, 10.81, 26.58], [9.61, 4.78, 1.17], [9.61, 7.32, 1.84], [9.61, 7.3, 24.7], [9.61, 4.75, 25.37], [7.69, 6.51, 26.58], [11.54, 9.08, 1.17], [11.54, 11.62, 1.84], [11.54, 11.59, 24.7], [11.54, 9.05, 25.37], [9.61, 10.81, 26.58], [1.92, 1.3, 2.74], [1.92, 3.86, 3.64], [3.84, 2.16, 4.44], [1.92, 0.44, 5.31], [1.92, 3.02, 6.22], [3.85, 1.31, 6.99], [3.85, 3.88, 7.89], [1.92, 2.17, 8.77], [3.85, 0.47, 9.58], [1.92, 1.29, 11.38], [1.83, 3.83, 12.04], [3.84, 1.99, 13.28], [1.84, 3.8, 14.5], [1.92, 1.27, 15.16], [3.85, 2.99, 16.06], [3.85, 0.44, 16.96], [1.92, 2.14, 17.77], [3.85, 3.86, 18.65], [3.84, 1.28, 19.55], [1.92, 2.99, 20.32], [1.92, 0.41, 21.23], [3.85, 2.13, 22.1], [1.92, 3.83, 22.9], [1.92, 1.28, 23.8], [3.84, 5.6, 2.74], [3.84, 8.16, 3.62], [5.77, 6.46, 4.44], [3.84, 4.73, 5.31], [3.84, 7.32, 6.18], [5.76, 5.61, 6.98], [5.77, 8.19, 7.89], [3.85, 6.48, 8.71], [5.77, 4.76, 9.56], [5.77, 7.32, 10.46], [3.84, 5.66, 11.19], [3.85, 8.14, 12.06], [5.83, 6.42, 13.26], [3.85, 8.11, 14.48], [3.85, 5.63, 15.35], [5.77, 7.3, 16.08], [5.77, 4.74, 16.97], [3.84, 6.45, 17.83], [5.77, 8.17, 18.65], [5.76, 5.58, 19.56], [3.85, 7.3, 20.36], [3.84, 4.7, 21.23], [5.77, 6.43, 22.1], [3.84, 8.13, 22.91], [3.84, 5.57, 23.8], [5.77, 9.9, 2.74], [5.77, 12.46, 3.64], [7.69, 10.76, 4.44], [5.77, 9.03, 5.31], [5.77, 11.61, 6.22], [7.69, 9.91, 7.0], [7.7, 12.49, 7.89], [5.77, 10.76, 8.77], [7.69, 9.06, 9.58], [7.71, 11.61, 10.44], [5.77, 9.89, 11.38], [5.86, 12.42, 12.04], [7.69, 10.68, 13.27], [5.85, 12.4, 14.5], [5.77, 9.87, 15.16], [7.71, 11.59, 16.09], [7.69, 9.03, 16.96], [5.77, 10.74, 17.77], [7.69, 12.46, 18.65], [7.69, 9.88, 19.54], [5.77, 11.59, 20.32], [5.77, 9.01, 21.23], [7.69, 10.73, 22.1], [5.77, 12.43, 22.9], [5.77, 9.88, 23.8], [7.69, 5.6, 2.74], [7.69, 8.16, 3.63], [9.61, 6.46, 4.44], [7.69, 4.73, 5.31], [7.69, 7.31, 6.21], [9.61, 5.61, 7.0], [9.61, 8.19, 7.89], [7.68, 6.46, 8.75], [9.62, 4.76, 9.58], [9.59, 7.31, 10.45], [7.7, 5.6, 11.38], [7.69, 8.14, 12.06], [9.61, 6.38, 13.27], [7.69, 8.11, 14.48], [7.7, 5.58, 15.16], [9.59, 7.29, 16.09], [9.61, 4.74, 16.96], [7.68, 6.44, 17.78], [9.61, 8.16, 18.65], [9.61, 5.58, 19.54], [7.69, 7.29, 20.33], [7.69, 4.7, 21.23], [9.61, 6.43, 22.1], [7.69, 8.13, 22.9], [7.69, 5.58, 23.8], [9.61, 9.9, 2.74], [9.61, 12.46, 3.63], [11.54, 10.76, 4.44], [9.61, 9.03, 5.31], [9.62, 11.61, 6.21], [11.54, 9.91, 6.98], [11.54, 12.49, 7.89], [9.62, 10.76, 8.75], [11.53, 9.06, 9.56], [11.53, 11.62, 10.46], [9.6, 9.9, 11.38], [9.62, 12.44, 12.06], [11.48, 10.72, 13.26], [9.62, 12.41, 14.48], [9.6, 9.87, 15.16], [11.53, 11.6, 16.08], [11.53, 9.04, 16.97], [9.62, 10.74, 17.79], [11.54, 12.47, 18.65], [11.54, 9.88, 19.56], [9.62, 11.59, 20.33], [9.61, 9.0, 21.23], [11.54, 10.73, 22.1], [9.61, 12.43, 22.9], [9.61, 9.87, 23.8], [3.85, 3.01, 10.48], [3.85, 4.55, 13.26]], "top_of_the_easiest_route_A": [[3.84, 0.48, 1.17], [3.84, 3.02, 1.84], [3.84, 3.0, 24.7], [3.84, 0.45, 25.37], [1.92, 2.21, 26.58], [5.77, 4.78, 1.17], [5.77, 7.32, 1.84], [5.77, 7.3, 24.7], [5.77, 4.75, 25.37], [3.84, 6.51, 26.58], [7.69, 9.08, 1.17], [7.69, 11.62, 1.84], [7.69, 11.59, 24.7], [7.69, 9.05, 25.37], [5.77, 10.81, 26.58], [9.61, 4.78, 1.17], [9.61, 7.32, 1.84], [9.61, 7.3, 24.7], [9.61, 4.75, 25.37], [7.69, 6.51, 26.58], [11.54, 9.08, 1.17], [11.54, 11.62, 1.84], [11.54, 11.59, 24.7], [11.54, 9.05, 25.37], [9.61, 10.81, 26.58], [1.92, 1.33, 2.73], [1.92, 3.9, 3.64], [3.85, 2.21, 4.44], [1.93, 0.5, 5.31], [1.93, 3.1, 6.21], [3.86, 1.4, 6.99], [3.86, 3.99, 7.91], [1.94, 2.29, 8.76], [3.86, 0.6, 9.58], [1.95, 1.43, 11.42], [1.93, 4.0, 12.06], [3.82, 1.9, 13.47], [1.91, 3.67, 14.48], [1.89, 1.15, 15.2], [3.77, 2.84, 16.11], [3.82, 0.29, 16.97], [1.89, 2.01, 17.81], [3.84, 3.76, 18.67], [3.83, 1.18, 19.55], [1.92, 2.9, 20.34], [1.91, 0.34, 21.23], [3.84, 2.08, 22.1], [1.92, 3.79, 22.91], [1.92, 1.25, 23.8], [3.85, 5.62, 2.74], [3.85, 8.19, 3.63], [5.77, 6.5, 4.45], [3.85, 4.79, 5.32], [3.86, 7.4, 6.19], [5.78, 5.7, 7.01], [5.78, 8.3, 7.89], [3.87, 6.59, 8.73], [5.78, 4.89, 9.6], [5.77, 7.43, 10.48], [3.75, 5.82, 11.24], [3.86, 8.28, 12.06], [5.74, 6.56, 13.15], [3.82, 7.96, 14.5], [3.87, 5.42, 15.12], [5.76, 7.14, 16.08], [5.75, 4.6, 16.99], [3.83, 6.31, 17.78], [5.76, 8.05, 18.66], [5.76, 5.49, 19.54], [3.84, 7.2, 20.33], [3.84, 4.64, 21.24], [5.76, 6.38, 22.11], [3.84, 8.09, 22.9], [3.84, 5.55, 23.8], [5.77, 9.93, 2.74], [5.77, 12.49, 3.64], [7.7, 10.8, 4.44], [5.77, 9.1, 5.3], [5.78, 11.7, 6.23], [7.7, 9.99, 6.99], [7.7, 12.58, 7.91], [5.78, 10.9, 8.82], [7.7, 9.21, 9.59], [7.7, 11.74, 10.46], [5.78, 10.04, 11.4], [7.16, 12.82, 12.81], [7.7, 10.43, 13.5], [5.75, 12.13, 14.65], [5.74, 9.67, 15.25], [7.72, 11.42, 16.13], [7.69, 8.89, 16.98], [5.75, 10.6, 17.81], [7.68, 12.36, 18.68], [7.68, 9.78, 19.55], [5.76, 11.5, 20.34], [5.76, 8.94, 21.22], [7.68, 10.68, 22.1], [5.76, 12.39, 22.91], [5.76, 9.85, 23.8], [7.69, 5.62, 2.74], [7.69, 8.2, 3.62], [9.62, 6.5, 4.44], [7.7, 4.79, 5.32], [7.7, 7.4, 6.18], [9.63, 5.71, 6.99], [9.62, 8.3, 7.88], [7.7, 6.6, 8.72], [9.64, 4.91, 9.54], [9.65, 7.48, 10.44], [7.8, 5.86, 11.2], [7.71, 8.29, 12.07], [9.64, 6.39, 13.37], [7.68, 7.94, 14.51], [7.67, 5.41, 15.16], [9.6, 7.16, 16.07], [9.59, 4.6, 16.96], [7.68, 6.31, 17.79], [9.61, 8.05, 18.66], [9.6, 5.48, 19.55], [7.68, 7.21, 20.34], [7.68, 4.64, 21.24], [9.6, 6.38, 22.1], [7.68, 8.09, 22.91], [7.69, 5.55, 23.8], [9.61, 9.93, 2.73], [9.62, 12.49, 3.64], [11.54, 10.8, 4.44], [9.62, 9.1, 5.31], [9.62, 11.7, 6.21], [11.54, 10.0, 6.99], [11.56, 12.6, 7.88], [9.62, 10.89, 8.76], [11.54, 9.2, 9.56], [11.52, 11.78, 10.43], [9.62, 10.02, 11.42], [9.68, 12.62, 12.05], [11.5, 10.66, 13.38], [9.59, 12.24, 14.48], [9.62, 9.73, 15.21], [11.52, 11.46, 16.06], [11.54, 8.9, 16.96], [9.62, 10.61, 17.81], [11.52, 12.35, 18.65], [11.53, 9.78, 19.55], [9.6, 11.5, 20.34], [9.61, 8.94, 21.24], [11.53, 10.68, 22.1], [9.61, 12.39, 22.91], [9.61, 9.85, 23.8], [3.86, 3.14, 10.46], [4.57, 4.15, 12.69]]}, "run_times": ["search for forms and paths on the learned potential PET-MAD, 29 runs (107 to 151 atoms): 2 to 2,122 s each on 8 vCPUs (AMD EPYC, Intel Xeon).", "search for forms and paths on the learned potential PET-MAD, 2 runs (149 to 151 atoms): 4,185 to 7,317 s each on 16 vCPUs (AMD EPYC).", "force constants on the learned potential PET-MAD, from which DFT's optimiser starts, 34 runs (149 to 151 atoms): 48 to 190 s each on 8 vCPUs (AMD EPYC, Intel Xeon).", "r²SCAN relaxations of forms, paths and saddles in the DFT code, 39 runs (149 to 151 atoms): 15 to 389 s each on one H100.", "r²SCAN single point, with a search for lower electronic states, in the DFT code, 26 runs (149 to 151 atoms): 70 to 106 s each on one H100.", "PBEsol stresses of the perfect crystal, for its lattice, in the DFT code (1 atoms): 5 s on 16 vCPUs (AMD EPYC).", "PBEsol single point, with a search for lower electronic states, in the DFT code, 11 runs (149 to 151 atoms): 26 to 43 s each on one H100.", "RPBE stresses of the perfect crystal, for its lattice, in the DFT code (1 atoms): 5 s on 16 vCPUs (AMD EPYC).", "RPBE single point, with a search for lower electronic states, in the DFT code, 11 runs (149 to 151 atoms): 26 to 42 s each on one H100.", "r²SCAN single point, with a search for lower electronic states, in the DFT code, 2 runs (108 to 150 atoms): 49 to 64 s each on one H200.", "PBEsol single point, with a search for lower electronic states, in the DFT code (150 atoms): 604 s on 16 vCPUs (AMD EPYC).", "RPBE single point, with a search for lower electronic states, in the DFT code (150 atoms): 713 s on 16 vCPUs (Intel Xeon 6975P-C).", "r²SCAN relaxations of forms, paths and saddles in the DFT code, 5 runs (107 to 108 atoms): 470 to 850 s each on 8 vCPUs (AMD EPYC 9755).", "r²SCAN single point, with a search for lower electronic states, in the DFT code, 5 runs (107 to 108 atoms): 399 to 514 s each on 16 vCPUs (AMD EPYC).", "PBEsol single point, with a search for lower electronic states, in the DFT code, 4 runs (107 to 108 atoms): 206 to 289 s each on 8 vCPUs (AMD EPYC, AMD EPYC 9755).", "RPBE single point, with a search for lower electronic states, in the DFT code, 4 runs (107 to 108 atoms): 249 to 327 s each on 8 vCPUs (AMD EPYC)."]}